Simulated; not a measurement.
{"material": "amorphous Si₈₆Al₈Ti₆ oxynitride with 29% N", "family": "silicate, aluminate and oxynitride glasses", "design": {"Al": 8, "Mg": 0, "Sr": 0, "La": 0, "Y": 0, "Sc": 0, "Ta": 0, "Ti": 6, "nitrogen": 29}, "nominal_atomic_percent": {"Si": 31.71, "Al": 2.95, "Ti": 2.21, "O": 44.82, "N": 18.31}, "method": "One small cell of this glass, which a learned potential quenched from the melt. r²SCAN in the DFT code relaxed the atoms without spin, in a cell whose volume the potential had set, and HSE06 was run on the result. A gap lies between a cell's highest filled and lowest empty levels at Γ, so tail and defect states count. The formation energy is from the elements' crystals and O₂ and N₂ molecules, with no correction. The quench is many orders of magnitude faster than any real melt's, and the glass has no hydrogen or pores, so a deposited film may be denser or lighter. This composition may crystallise, unmix or lose nitrogen when it is really melted.", "check_against_measurements": "None of these values has been checked against measurements.", "atoms_in_the_cell": {"Al": 3, "N": 15, "O": 36, "Si": 25, "Ti": 2}, "shows_crystalline_order": false, "formation_energy_ev_per_atom": -2.297, "r2scan_gap_ev": 2.427, "hse06_gap_ev": 3.594, "relaxation": {"converged": true, "steps": 7, "energy_change_ev": -0.149, "largest_force_left_ev_per_angstrom": 0.065}, "structure_from_the_learned_potential": {"cubic_cell_side_angstrom": 10.187, "positions_angstrom": {"Al": [[9.356, 4.796, 4.926], [5.872, 7.804, 0.02], [1.104, 9.6, 0.097]], "N": [[7.327, 8.315, 1.03], [9.739, 9.721, 1.176], [2.563, 0.811, 4.212], [5.595, 6.589, 5.854], [7.465, 4.076, 0.036], [5.398, 1.177, 4.697], [6.265, 0.653, 7.483], [3.966, 2.403, 2.534], [9.03, 3.11, 1.643], [7.418, 1.047, 0.133], [4.806, 4.326, 8.764], [8.646, 8.267, 3.597], [0.6, 1.63, 6.478], [3.333, 0.488, 6.771], [7.416, 5.865, 7.999]], "O": [[9.251, 4.109, 6.749], [8.366, 9.521, 8.922], [1.487, 0.435, 8.901], [2.813, 2.655, 8.038], [2.589, 0.163, 1.373], [8.652, 1.943, 8.15], [0.093, 5.288, 0.398], [8.408, 5.953, 1.966], [2.672, 4.458, 3.685], [2.538, 5.725, 9.527], [3.012, 6.717, 5.02], [6.631, 2.305, 2.335], [5.084, 0.131, 2.159], [0.128, 6.099, 8.253], [5.534, 6.073, 10.115], [4.32, 8.948, 4.873], [6.001, 8.103, 8.425], [4.349, 8.24, 0.752], [7.509, 8.324, 6.302], [9.118, 6.539, 5.998], [4.384, 0.183, 9.612], [1.214, 2.195, 2.3], [9.735, 3.242, 4.25], [9.985, 9.105, 5.816], [7.839, 2.094, 5.796], [0.997, 9.141, 3.492], [0.81, 5.338, 5.121], [6.332, 6.915, 3.221], [7.64, 5.091, 4.623], [3.149, 4.521, 6.357], [9.572, 0.833, 3.551], [3.842, 8.103, 7.243], [5.317, 3.017, 6.602], [5.21, 4.64, 3.715], [3.868, 4.762, 1.338], [1.142, 7.862, 10.005]], "Si": [[6.612, 7.224, 7.134], [7.68, 7.368, 2.434], [1.98, 1.287, 7.593], [5.373, 1.521, 2.984], [8.826, 8.078, 5.367], [7.594, 0.778, 8.595], [0.991, 6.313, 9.641], [9.037, 5.647, 7.409], [2.571, 1.403, 2.625], [6.249, 1.746, 6.118], [4.138, 9.809, 0.941], [3.894, 0.321, 5.139], [9.905, 2.403, 2.916], [3.965, 4.092, 2.819], [8.223, 9.647, 0.397], [7.539, 2.528, 0.979], [2.375, 5.23, 5.086], [9.222, 2.382, 6.695], [4.153, 7.574, 5.739], [8.864, 4.718, 0.998], [6.428, 4.934, 9.151], [4.0, 5.227, 10.006], [4.004, 3.595, 7.399], [6.207, 5.755, 4.391], [9.754, 9.43, 2.849]], "Ti": [[4.636, 9.737, 7.906], [0.807, 0.264, 4.975]]}}, "structure_relaxed_by_dft": {"cubic_cell_side_angstrom": 10.187, "positions_angstrom": {"Al": [[9.377, 4.808, 4.947], [5.856, 7.801, 0.02], [1.047, 9.623, 0.06]], "N": [[7.303, 8.317, 1.036], [9.699, 9.746, 1.169], [2.604, 0.751, 4.194], [5.595, 6.574, 5.882], [7.456, 4.068, 0.03], [5.409, 1.183, 4.685], [6.268, 0.627, 7.46], [3.953, 2.417, 2.564], [9.018, 3.086, 1.621], [7.381, 1.043, 0.114], [4.8, 4.347, 8.743], [8.662, 8.255, 3.592], [0.584, 1.617, 6.449], [3.29, 0.47, 6.76], [7.426, 5.869, 8.012]], "O": [[9.247, 4.101, 6.765], [8.352, 9.508, 8.928], [1.465, 0.466, 8.886], [2.81, 2.672, 8.013], [2.602, 0.168, 1.352], [8.661, 1.914, 8.162], [0.092, 5.302, 0.43], [8.365, 5.946, 1.945], [2.646, 4.507, 3.658], [2.541, 5.758, 9.551], [3.01, 6.752, 5.018], [6.626, 2.328, 2.336], [5.1, 0.155, 2.123], [0.141, 6.089, 8.271], [5.547, 6.064, 10.125], [4.407, 8.953, 4.98], [6.007, 8.098, 8.424], [4.331, 8.235, 0.754], [7.542, 8.309, 6.31], [9.129, 6.518, 6.007], [4.398, 0.157, 9.595], [1.205, 2.16, 2.318], [9.77, 3.304, 4.19], [10.038, 9.071, 5.796], [7.855, 2.095, 5.791], [0.973, 9.216, 3.458], [0.832, 5.343, 5.179], [6.328, 6.917, 3.251], [7.65, 5.075, 4.615], [3.209, 4.523, 6.309], [9.523, 0.847, 3.563], [3.822, 8.085, 7.293], [5.334, 2.994, 6.612], [5.204, 4.643, 3.734], [3.892, 4.755, 1.338], [1.108, 7.88, 10.014]], "Si": [[6.622, 7.225, 7.141], [7.659, 7.365, 2.441], [1.957, 1.32, 7.574], [5.375, 1.534, 2.979], [8.856, 8.066, 5.372], [7.584, 0.759, 8.58], [0.986, 6.32, 9.666], [9.052, 5.641, 7.421], [2.575, 1.387, 2.622], [6.267, 1.732, 6.106], [4.136, 9.805, 0.936], [3.923, 0.316, 5.144], [9.892, 2.4, 2.912], [3.955, 4.117, 2.831], [8.186, 9.643, 0.387], [7.52, 2.525, 0.96], [2.392, 5.248, 5.086], [9.222, 2.367, 6.707], [4.153, 7.558, 5.795], [8.862, 4.707, 1.007], [6.43, 4.938, 9.144], [3.998, 5.231, 10.006], [4.016, 3.596, 7.372], [6.215, 5.749, 4.409], [9.717, 9.457, 2.837]], "Ti": [[4.603, 9.731, 7.896], [0.871, 0.213, 4.959]]}}, "run_times": ["a learned potential's quench at 7 K/ps in LAMMPS, 4 melts to a run, 4 runs (399 to 404 atoms): 4,977 to 5,112 s each on 4 vCPUs (AMD EPYC).", "a learned potential's quench of 6 small cells in LAMMPS (79 atoms): 254 s on 4 vCPUs (AMD EPYC).", "r²SCAN relaxation, 6 runs (76 to 81 atoms): 14 to 73 s each on 16 vCPUs (AMD EPYC).", "r²SCAN single point, 6 runs (76 to 81 atoms): 8 to 11 s each on 16 vCPUs (AMD EPYC).", "HSE06 single point, 6 runs (76 to 81 atoms): 17 to 24 s each on 16 vCPUs (AMD EPYC)."]}